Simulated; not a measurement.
{"title": "Diffusion of Zn through NbC, as an interstitial", "series": ["Guests in NbC, between the sites", "Zn in conducting carbides, between the sites"], "method": "Plane-wave PAW DFT in our DFT code, in a neutral periodic cell of the ideal crystal, of fixed size, at 0 K, with no zero-point energy or spin–orbit coupling. The learned potential PET-OMat-S 1.0 proposed starting structures, and gives none of the values. r²SCAN relaxed them with quicker settings: a 2×2×2 k-mesh, a smearing of 0.2 eV, coarser grids, larger cores for a host's late metals, and plane waves that fade out around 390 eV. r²SCAN's energies are single points at those structures, on a 5×5×5 mesh (interpolated from a coarser one) with that cutoff at 390 eV and a search for lower electronic and magnetic states, and are extrapolated from a smearing of 0.1 eV to none. PBEsol, RPBE and optB86b-vdW gave single points on the coarse mesh, with spin only where r²SCAN has moments and with those structures stretched to each one's own lattice, and take r²SCAN's correction for the mesh.", "search": "The potential found 9 forms and tried 57 paths between them. r²SCAN then made 11 relaxations, screened the saddles that could matter by single points, and made 1 climbing-image elastic band, from bent starts. No saddle's vibrations were calculated. The search lets the guest push out a host atom that stays near, but adds no other defect to the ideal crystal. This is diffusion through the perfect lattice, while in a real film grain boundaries are often much faster.", "definitions": "The migration barrier is the highest saddle of the lowest path found on which the guest can travel without end, over the defect's lowest form. The highest saddle over the guest's own element is the solution energy plus the barrier. The guest comes from hexagonal close-packed Zn. The host's formation energy takes its carbon from diamond. A relaxation volume is by how much the defect would swell a free crystal, and directions are on the conventional cell's three axes.", "known_errors": "Interstitials' barriers in compounds haven't been checked against measurements. In tests, a final mesh 1.6 times as dense moved 9 barriers by 0.01 eV on average (0.4% of their size, and 0.03 eV at most), and 21 vacancies' formation energies by 0.03 eV on average (1.4% of their size, and 0.13 eV at most). Cells of twice the size moved 14 barriers by 0.09 eV on average (3.0% of their size, and 0.39 eV at most), and 12 vacancies' formation energies by 0.07 eV on average (2.3% of their size, and 0.29 eV at most). VASP in our DFT code's place moved 7 barriers by 0.01 eV on average (0.3% of their size, and 0.02 eV at most), and 4 vacancies' formation energies by 0.01 eV on average (0.3% of their size, and 0.02 eV at most). The search can miss a lower path or form. Of 53 routes that a test searched again, twice as hard and with other potentials, 4 ended with a saddle or a resting form over 0.1 eV lower, and 2 with one that much higher, by up to 23% of the barrier. ", "host": {"name": "NbC", "structure": "rock salt", "space_group": "Fm-3m (225)", "r²SCAN lattice constants, Å": [4.482, 4.482, 4.482], "r²SCAN bulk modulus, GPa": 311, "supercell": "128 sites, at least 12.68 Å from their images", "formation energy, eV per atom": {"r²SCAN": -0.69, "PBEsol": -0.63, "RPBE": -0.61, "optB86b-vdW": -0.65}, "r²SCAN mean Bader charges, e": {"Nb": 1.85, "C": -1.85}, "r²SCAN chemical potentials, in eV from the pure elements'": {"Nb-rich (where C vacancies cost nothing)": {"Nb": -1.32, "C": -0.06}, "C-rich": {"Nb": -1.38, "C": 0.0}}}, "values": {"migration barrier, eV": {"r²SCAN": 2.2, "PBEsol": 2.26, "RPBE": 2.07, "optB86b-vdW": 2.15}, "solution energy, eV": {"r²SCAN": 6.89, "PBEsol": 7.09, "RPBE": 7.09, "optB86b-vdW": 7.08}, "highest saddle over the guest's own element, eV": {"r²SCAN": 9.09, "PBEsol": 9.35, "RPBE": 9.16, "optB86b-vdW": 9.24}, "directions": "That barrier is for travel in all three dimensions.", "agreement": "r²SCAN, PBEsol, RPBE and optB86b-vdW put the migration barrier from 2.07 to 2.26 eV, a spread of 9% of r²SCAN's value."}, "rates": {"about": "Each is log₁₀ of a rate in s⁻¹, as ν exp(−E/kT) with that functional's energy. ν is 5.7 THz, the frequency in a sine-shaped well of the limiting hop's r²SCAN height, length and mass. That leaves out the entropy and the number of equivalent hops, which can add two or more decades, and an error of 0.1 eV is 0.75 decades at 400 °C.", "one interstitial's passages over the highest saddle": {"100 °C": {"r²SCAN": -17.0, "PBEsol": -17.7, "RPBE": -15.2, "optB86b-vdW": -16.3}, "400 °C": {"r²SCAN": -3.7, "PBEsol": -4.1, "RPBE": -2.7, "optB86b-vdW": -3.4}, "800 °C": {"r²SCAN": 2.4, "PBEsol": 2.2, "RPBE": 3.0, "optB86b-vdW": 2.7}}}, "the lowest form, in r²SCAN": {"form": "The guest lies off the sites, 1.93 Å from the nearest.", "guest's nearest atoms' distances, Å": {"C": [1.98, 1.98, 1.98, 1.98], "Nb": [2.33, 2.33, 2.33, 2.33]}, "guest's Bader charge, e": 0.49, "guest's Bader volume, Å³": 8.0, "guest's moment, μB": 0.0, "relaxation volume, Å³": 17.3, "atoms around the guest (x y z from it, Å)": "C -1.14 -1.14 -1.14; C 1.15 1.15 -1.14; C -1.14 1.15 1.15; C 1.15 -1.14 1.15; Nb 1.34 1.34 1.34; Nb -1.34 1.35 -1.34; Nb 1.35 -1.34 -1.34; Nb -1.34 -1.34 1.35"}, "the highest saddle, in r²SCAN": {"on a hop in which": "the guest moves 2.25 Å", "guest's nearest atoms' distances, Å": {"C": [1.83, 1.84], "Nb": [2.21, 2.21]}, "guest's Bader charge, e": 0.44, "guest's Bader volume, Å³": 9.0, "guest's moment, μB": 0.0, "relaxation volume, Å³": 19.6, "atoms around the guest (x y z from it, Å)": "C -1.29 0.00 1.30; C 1.30 0.00 -1.30; Nb -1.56 0.01 -1.56; Nb 1.56 -0.01 1.56; C -1.15 -2.19 -1.16; C 1.16 2.19 1.16; C -1.15 2.20 -1.16; C 1.16 -2.20 1.16; Nb -1.15 -2.26 1.16; Nb -1.15 2.27 1.15; Nb 1.15 2.26 -1.16; Nb 1.16 -2.26 -1.15"}, "path": {"about": "Energies here are r²SCAN's with the quicker settings, over form A, which is the lowest with the final ones. These hops can be repeated without end, and each round advances the guest by 1.58 Å along [1 0 -1] on average.", "forms": {"A": {"energy, eV": 0.0, "form": "The guest lies off the sites, 1.93 Å from the nearest."}}, "hops": [{"from": "A", "to": "A", "in which": "the guest moves 2.25 Å", "top, eV": 2.19}]}, "notes_on_the_results": {"doubts": ["In PBEsol and RPBE, unlike r²SCAN, this ideal crystal would gain by forming vacancies or its elements at any chemical potentials, so they have no values at the limits. In PBEsol that may come only from a slight distortion of the perfect supercell."]}, "run_times": ["r²SCAN relaxation of the perfect supercell, in our DFT code (128 atoms): 99 s on 16 vCPUs (AMD EPYC).", "r²SCAN single points at the full cutoff, on the fine mesh with a search for lower electronic states, and on the coarse mesh, in our DFT code (128 atoms): 658 s on 16 vCPUs (AMD EPYC).", "single points in PBEsol, RPBE, optB86b-vdW, in our DFT code (128 atoms): 96 s on 8 vCPUs (AMD EPYC).", "relaxations of a reference crystal or molecule in each functional, in our DFT code, 8 runs (1 to 8 atoms): 4 to 12 s each on 8 vCPUs (AMD EPYC).", "a search for forms and paths with the learned potential PET-OMat-S 1.0, which only proposes structures (129 atoms): 908 s on 8 vCPUs (AMD EPYC).", "a stretch of the search for the lowest path, which is many r²SCAN relaxations and elastic bands, in our DFT code (129 atoms): 93 s on one H100.", "r²SCAN single points at the full cutoff, on the fine mesh with a search for lower electronic states, and on the coarse mesh, in our DFT code, 2 runs (129 atoms): 26 to 38 s each on one H100.", "single points in PBEsol, RPBE, optB86b-vdW, in our DFT code (129 atoms): 14 s on one H100."]}